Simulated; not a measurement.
{"formula": "Cs2YP2S7", "space_group": "C2", "property": "effective masses", "method": {"name": "r²SCAN+rVV10 without spin–orbit coupling or phonons, as the bare bands' conductivity masses, averaged over each edge's carriers at 300 K", "program": "The DFT code and BoltzTraP2 26.3.1", "known_error": "In our tests against HSE06 with spin–orbit coupling, r²SCAN's mean masses were 8% off for the electrons of 12 semiconductors and 13% off for the holes of nine, which were mostly too light."}, "notes": ["A carrier's mass is the harmonic mean over directions.", "The distance to the next band is the least at one k-point, among the states within 0.1 eV of the edge.", "Coordinates of k are in the reciprocal axes of the conventional cell.", "The remaining notes are on the crystal's structure and ground state.", "The gap in r²SCAN+rVV10 is typically 20 to 30% too narrow, by our tests."], "structure": {"cell": {"a": 20.609, "b": 6.859, "c": 9.673, "beta": 110.07}, "sites": [["Cs", "4c", 0.0285, 0, 0.2645], ["Cs", "4c", 0.206, 0.4941, 0.3489], ["Y", "4c", 0.1554, 0.5184, 0.8428], ["P", "4c", 0.0508, 0.5004, 0.4836], ["P", "4c", 0.1644, 0.979, 0.0452], ["S", "4c", 0.0268, 0.498, 0.2657], ["S", "4c", 0.101, 0.7436, 0.5906], ["S", "4c", 0.1027, 0.2653, 0.5979], ["S", "4c", 0.1004, 0.7451, 0.0184], ["S", "4c", 0.1079, 0.2294, -0.0026], ["S", "4c", 0.2235, 0.9224, 0.917], ["S", "4c", 0.2325, 0.9921, 0.2573]], "relaxed_in": "r²SCAN+rVV10", "starting_structure": "a guess, made by putting other elements into another crystal's structure, and relaxing or resizing it with learned potentials"}, "values": {"electron_mass_mₑ": 1.1, "electron_masses_by_direction_mₑ": {"along b": 0.49, "at 5° from the normal to the ab plane": 2.0, "at 5° from a": 6.4}, "electron_density_of_states_mass_mₑ": 2.1, "effective_density_of_conduction_states_at_300_K_per_cm3": 7.8e+19, "conduction_bottom_at": "near k = (0.43, 0, −0.49)", "distance_to_the_next_conduction_band_eV": 0.08, "hole_mass_mₑ": 1.4, "hole_masses_by_direction_mₑ": {"along b": 0.83, "at 19° from [101]": 1.2, "at 23° from [10−1]": 5.4}, "hole_density_of_states_mass_mₑ": 2.3, "effective_density_of_valence_states_at_300_K_per_cm3": 8.6e+19, "valence_top_at": "near k = (0.43, 0, −0.49)", "distance_to_the_next_valence_band_eV": 0.02}, "ground_state": {"method": "r²SCAN+rVV10", "program": "dft", "energy_above_hull_meV_per_atom": 0, "magnetic_order": "none"}, "run_times": {"this_property": ["r²SCAN+rVV10 single point with band energies, 5 runs (24 atoms, 16 k-points): from 33 s (bands at 31 k-points) to 2.8 min (bands at 320 k-points) on 16 vCPUs (Intel Xeon), summing to 7.6 min.", "r²SCAN+rVV10 single point with band energies (24 atoms, 16 k-points, bands at 2 k-points): 21 s on 4 vCPUs (Intel Xeon).", "BoltzTraP2, band interpolation and Boltzmann transport (24 atoms, 7 bands, 442 irreducible k-points): 5 s on 4 vCPUs (AMD EPYC).", "Together these used 2.0 vCPU-hours."]}}